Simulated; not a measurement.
{"material": "Fm-3m Pt(110) on I4/mmm La₂O₂Te(103)", "family": "metals on semiconductors and insulators", "design": {"substrate": "La2O2Te", "film": "Pt", "fit": 1}, "method": "One abrupt interface between two stoichiometric slabs in vacuum, at 0 K, with the film strained to the substrate. Indices are on the axes of each space group's standard setting. Each crystal was relaxed beforehand in r²SCAN+rVV10 in VASP. The learned potential PET-MAD ranked its faces and endings, and with D3 chose the arrangement, and but for magnetic metals and some other magnets set the film's thinning and inner displacements and each slab's far face, which DFT holds as they are. r²SCAN+rVV10 in our DFT code (PAW, 480 eV, dipole correction) relaxed up to 6 Å on each side of the interface, and the same atoms of each slab alone, for up to three pairs of endings. The values are those of the pair with the highest work of separation less the cost of its two cuts, which is the potential's less what the bare slabs gain in DFT. Band edges are those of the unstrained bulk crystals in HSE06, plus any spin–orbit shift from r²SCAN in VASP, lined up by the atoms' potentials in each slab's middle, and followed to the interface along any field there.", "check_against_measurements": {"summary": "The barriers were compared with published measurements on 249 pairs, whatever face was measured and with a pair's two barriers related by its measured gap, and were 0.45 eV off for electrons and 0.53 for holes (root mean square), with the largest misses on wide gaps. Their differences between two substrates under one metal beat predicting none, though for electrons only narrowly without the gaps of over 5 eV, but those between two metals on one substrate didn't: they were 0.44 eV off against 0.38, though 70% of those measured at 0.2 eV or more had the right sign. The works were compared with those of 62 pairs, mostly from liquid drops on ceramics or glass and then raised by 28% (the median by which the solid metals' calculated surface energies exceed their liquids' measured surface tensions), and were 0.76 J/m² too high on average, most of all on nitrides, SiC and diamond, and their differences were worse than predicting none (1.04 against 0.54 J/m²). The dipole is unchecked. Where two metals' barriers were calculated to differ by 0.65 eV or more, the measured difference was typically a third of that, so a ranking of metals is the calculation's, and may not hold in real contacts. The 25 electron barriers that were calculated at 0.6 eV or less, with 1.5 eV or more for holes, were 0.5 eV too low on average. About a fifth of the library was added after this comparison: most of its magnets, ordered alloys and semimetals, every crystal of over 24 atoms, and those with Pr, Nd or a noble gas. Eleven electron barriers with those metals, seven of them Cr's, were then 0.77 eV off, or 0.43 without Cr on BN, which was 2.2 eV too low. Three more were stopped unfinished.", "properties": {"electron barrier": {"bar": "missed, with an error in a change of substrate of 0.63 eV, against a bar of 0.40 and 1.31 for predicting no change", "least_change_taken_as_resolved": "0.65 eV"}, "hole barrier": {"bar": "missed, with an error in a change of substrate of 0.80 eV, against a bar of 0.40 and 1.71 for predicting no change", "least_change_taken_as_resolved": "0.8 eV"}}, "failed": {"a barrier's change between two metals on one substrate": "an error of 0.44 eV, against a bar of 0.40 and 0.38 for predicting no change", "work of separation": "an error in a change of 1.04 J/m², against a bar of 0.45 and 0.54 for predicting no change"}}, "known_limit": "Against measurements of liquid metals on crystals with a gap, this method's works of separation did worse than predicting no change. They are those of ideal, clean faces, and can be many times the measured ones, above all on diamond, SiC and nitrides. Our DFT code often warns that a k-mesh, which is shifted off Γ, lacks the crystal's symmetry. For 107 bulk crystals with that warning, the HSE06 gaps were within 0.1 eV of VASP's. Its effect on the slabs is untested.", "warnings": ["Nothing tests how far the two crystals would react in time, or whether this interface could be grown. Other faces, endings or oxygen contents can give very different values."], "substrate": {"formula": "La2O2Te", "space_group": "I4/mmm", "lattice_lengths_A": [4.113, 4.113, 13.07], "face": "(103)", "cells_in_the_ending": 1, "outer_planes_before_relaxing": "O, La₂Te at 0.7 Å, O at 1.5 Å, O at 3.0 Å", "on_the_relaxed_bare_face": "each element's outermost atom lies at a depth of 0.0 Å for O, 0.7 Å for Te and 0.7 Å for La", "hse06_gap_eV": 2.62, "r2scan_rvv10_gap_without_spin_orbit_coupling_eV": 2.46, "spin_orbit_coupling_included": true, "bare_ionisation_energy_eV": 4.29, "bare_electron_affinity_eV": 1.67}, "film": {"formula": "Pt", "space_group": "Fm-3m", "lattice_lengths_A": [3.935, 3.935, 3.935], "face": "(110)", "cells_in_the_ending": 1, "outer_planes_before_relaxing": "Pt, Pt at 1.4 Å, Pt at 2.8 Å", "note": "The lattice lengths are the unstrained crystal's, and the bare levels the strained film's.", "bare_work_function_eV": 5.43}, "fit": "10 cells of Pt(110) on 3 of La₂O₂Te(103), with [3-3-2] along [3-1-1], in 110.9 Å² and 195 atoms; the film is strained by +1.9% and −0.6% in the plane and −0.6% along its normal", "values": {"electron_barrier_eV": 1.82, "hole_barrier_eV": 0.8, "work_of_separation_J_per_m2": 2.01, "shortest_distance_across_A": 2.08, "interface_dipole_eV": 1.94}, "standard_errors": {}, "definitions": {"electron_barrier_eV": "The substrate's conduction edge less the Fermi level.", "hole_barrier_eV": "The Fermi level less the substrate's valence edge.", "work_of_separation_J_per_m2": "The energy to part the interface into two relaxed slabs, with the film still strained.", "shortest_distance_across_A": "The shortest distance between an atom of the substrate and one of the film.", "interface_dipole_eV": "How far joining raises the film's levels against the substrate's, from where a common vacuum level puts them."}, "search": ["the learned potential PET-MAD, with D3's dispersion, relaxed 32 placings, and has a work of separation of 2.09 J/m² for this one", "La₂O₂Te ends, before relaxing and in one cell of its face, in O, La₂Te at 0.7 Å, O at 1.5 Å, O at 3.0 Å"], "other_endings": [], "bonding": "shortest distance across 2.08 Å (Pt–O, the film's atom first); contacts within 1.17 times their covalent radii and 0.7 Å of both atoms' shortest: Pt–O 2.7 per nm² at 2.08–2.13 Å, Pt–Te 4.5 per nm² at 2.58–2.81 Å, Pt–La 6.3 per nm² at 2.89–3.78 Å", "structure": {"cell_A": [[2.056, 8.987, 0.0], [-12.339, 0.0, 0.0], [0.0, 0.0, 46.08]], "symbols": "O La Te La O O La Te La O O La Te La O O La Te La O O La Te La O O La Te La O O La Te La O O La Te La O O La Te La O O La Te La O O La Te La O O La Te La O O La Te La O O La Te La O O La Te La O O La Te La O O La Te La O O La Te La O O La Te La O O La Te La O O La Te La O Pt Pt Pt Pt Pt Pt Pt Pt Pt Pt Pt Pt Pt Pt Pt Pt Pt Pt Pt Pt Pt Pt Pt Pt Pt Pt Pt Pt Pt Pt Pt Pt Pt Pt Pt Pt Pt Pt Pt Pt Pt Pt Pt Pt Pt Pt Pt Pt Pt Pt Pt Pt Pt Pt Pt Pt Pt Pt Pt Pt Pt Pt Pt Pt Pt Pt Pt Pt Pt Pt Pt Pt Pt Pt Pt Pt Pt Pt Pt Pt Pt Pt Pt Pt Pt Pt Pt Pt Pt Pt", "substrate_atoms": 105, "positions_from_the_learned_potential_A": [[-6.17, 4.05, 7.12], [-6.17, 1.77, 7.79], [-6.18, 7.93, 7.78], [-8.23, 4.91, 7.82], [-8.23, 2.67, 8.53], [-6.17, 1.33, 10.05], [-8.23, 8.0, 10.65], [-6.17, 5.1, 10.73], [-8.23, 2.17, 10.88], [-6.17, 8.9, 11.51], [-8.23, 7.51, 12.99], [-8.23, 5.23, 13.66], [-6.17, 2.31, 13.74], [-6.17, 8.38, 13.81], [-6.17, 6.09, 14.48], [-8.23, 4.68, 15.98], [-8.23, 2.4, 16.65], [-8.23, 8.47, 16.73], [-6.17, 5.55, 16.8], [-6.17, 3.27, 17.48], [-8.23, 1.86, 18.97], [-6.17, 8.57, 19.65], [-8.23, 5.65, 19.72], [-6.17, 2.73, 19.79], [-6.17, 0.45, 20.47], [-6.16, 8.09, 21.96], [-6.14, 5.8, 22.67], [-8.25, 2.85, 22.75], [-8.22, 8.95, 22.77], [-8.2, 6.72, 23.43], [-6.11, 5.33, 24.94], [-6.29, 3.1, 25.72], [-8.23, 0.29, 25.73], [-8.13, 6.33, 25.8], [-8.3, 4.1, 26.31], [-2.06, 4.05, 7.12], [-2.06, 1.77, 7.79], [-2.06, 7.93, 7.78], [-4.12, 4.91, 7.82], [-4.11, 2.67, 8.53], [-2.06, 1.33, 10.05], [-4.12, 8.0, 10.65], [-2.06, 5.1, 10.73], [-4.11, 2.17, 10.88], [-2.06, 8.9, 11.51], [-4.11, 7.51, 12.99], [-4.11, 5.23, 13.66], [-2.06, 2.31, 13.74], [-2.06, 8.38, 13.81], [-2.06, 6.09, 14.48], [-4.11, 4.68, 15.98], [-4.11, 2.4, 16.65], [-4.11, 8.47, 16.73], [-2.06, 5.55, 16.8], [-2.06, 3.27, 17.48], [-4.11, 1.86, 18.97], [-2.06, 8.57, 19.65], [-4.11, 5.65, 19.72], [-2.06, 2.73, 19.79], [-2.06, 0.45, 20.47], [-2.06, 8.07, 21.95], [-2.07, 5.77, 22.65], [-4.14, 2.86, 22.67], [-4.1, 8.95, 22.77], [-4.11, 6.71, 23.45], [-2.09, 5.21, 24.89], [-2.12, 2.92, 25.65], [-4.13, 0.04, 25.54], [-4.01, 6.16, 25.84], [-4.13, 3.7, 26.25], [-10.28, 4.05, 7.12], [-10.29, 1.77, 7.79], [-10.29, 7.93, 7.78], [-0.01, 4.91, 7.82], [-0.0, 2.67, 8.53], [-10.28, 1.33, 10.05], [-0.0, 8.0, 10.65], [-10.28, 5.1, 10.73], [-0.0, 2.17, 10.88], [-10.28, 8.9, 11.51], [0.0, 7.51, 12.99], [-0.0, 5.23, 13.66], [-10.28, 2.31, 13.74], [-10.28, 8.38, 13.81], [-10.28, 6.09, 14.48], [-0.0, 4.68, 15.98], [-0.0, 2.4, 16.65], [-0.0, 8.47, 16.73], [-10.28, 5.55, 16.8], [-10.28, 3.27, 17.48], [-0.0, 1.86, 18.97], [-10.28, 8.57, 19.65], [0.0, 5.65, 19.72], [-10.28, 2.73, 19.79], [-10.28, 0.45, 20.47], [-10.27, 8.07, 21.97], [-10.27, 5.79, 22.67], [-0.02, 2.81, 22.74], [-0.01, 8.92, 22.76], [-0.01, 6.67, 23.4], [-10.3, 5.33, 24.9], [-10.33, 3.09, 25.71], [-10.27, 8.96, 25.75], [0.01, 6.18, 25.77], [-0.06, 3.86, 26.23], [-4.71, 2.83, 38.96], [-3.07, 4.63, 37.82], [-5.34, 5.53, 36.31], [-3.08, 4.63, 34.94], [-4.72, 2.83, 33.59], [-3.07, 4.62, 32.22], [-4.72, 2.83, 30.8], [-3.04, 4.71, 29.45], [-4.63, 2.96, 28.17], [-0.81, 3.73, 38.96], [0.84, 5.53, 37.82], [-1.43, 6.43, 36.31], [0.83, 5.53, 34.94], [-0.82, 3.73, 33.59], [0.85, 5.54, 32.2], [-0.79, 3.76, 30.81], [0.9, 5.59, 29.36], [-0.74, 3.8, 28.2], [-9.24, 4.63, 38.96], [-7.6, 6.43, 37.82], [-9.86, 7.33, 36.31], [-7.6, 6.43, 34.94], [-9.25, 4.63, 33.59], [-7.62, 6.43, 32.2], [-9.26, 4.63, 30.81], [-7.68, 6.45, 29.39], [-9.19, 4.52, 28.17], [-5.33, 5.53, 38.96], [-3.69, 7.33, 37.82], [-5.95, 8.23, 36.31], [-3.69, 7.33, 34.94], [-5.34, 5.53, 33.59], [-3.7, 7.35, 32.2], [-5.34, 5.53, 30.93], [-3.73, 7.37, 29.38], [-5.44, 5.54, 28.28], [-1.42, 6.43, 38.96], [0.22, 8.22, 37.82], [-4.1, 0.14, 36.31], [0.21, 8.22, 34.94], [-1.43, 6.43, 33.59], [0.22, 8.24, 32.2], [-1.41, 6.45, 30.89], [0.2, 8.27, 29.39], [-1.48, 6.5, 28.21], [-9.86, 7.32, 38.96], [-10.27, 0.14, 37.82], [-0.2, 1.04, 36.31], [-10.28, 0.14, 34.94], [-9.86, 7.33, 33.59], [-10.28, 0.14, 32.19], [-9.87, 7.35, 30.76], [-10.3, 0.12, 29.37], [-9.94, 7.39, 27.98], [-5.95, 8.22, 38.96], [-6.36, 1.03, 37.82], [-8.63, 1.93, 36.31], [-6.37, 1.03, 34.94], [-5.96, 8.23, 33.59], [-6.38, 1.03, 32.18], [-5.97, 8.22, 30.77], [-6.32, 1.04, 29.33], [-5.99, 8.14, 28.04], [-4.1, 0.13, 38.96], [-2.45, 1.93, 37.82], [-4.72, 2.83, 36.31], [-2.46, 1.93, 34.94], [-4.11, 0.14, 33.59], [-2.46, 1.93, 32.2], [-4.11, 0.15, 30.78], [-2.42, 1.97, 29.4], [-4.07, 0.19, 28.11], [-0.19, 1.03, 38.96], [-10.89, 2.83, 37.82], [-0.81, 3.73, 36.31], [-10.89, 2.83, 34.94], [-0.2, 1.04, 33.59], [-10.89, 2.83, 32.21], [-0.2, 1.06, 30.79], [-10.86, 2.8, 29.41], [-0.2, 1.11, 28.08], [-8.62, 1.93, 38.96], [-6.98, 3.73, 37.82], [-9.25, 4.63, 36.31], [-6.98, 3.73, 34.94], [-8.63, 1.93, 33.59], [-7.0, 3.72, 32.22], [-8.62, 1.92, 30.79], [-6.98, 3.68, 29.44], [-8.63, 1.79, 28.07]], "relaxed_positions_A": [[-6.17, 4.05, 7.12], [-6.17, 1.77, 7.79], [-6.18, 7.93, 7.78], [-8.23, 4.91, 7.82], [-8.23, 2.67, 8.53], [-6.17, 1.33, 10.05], [-8.23, 8.0, 10.65], [-6.17, 5.1, 10.73], [-8.23, 2.17, 10.88], [-6.17, 8.9, 11.51], [-8.23, 7.51, 12.99], [-8.23, 5.23, 13.66], [-6.17, 2.31, 13.74], [-6.17, 8.38, 13.81], [-6.17, 6.09, 14.48], [-8.23, 4.68, 15.98], [-8.23, 2.4, 16.65], [-8.23, 8.47, 16.73], [-6.17, 5.55, 16.8], [-6.17, 3.27, 17.48], [-8.23, 1.86, 18.97], [-6.17, 8.57, 19.65], [-8.23, 5.65, 19.72], [-6.17, 2.73, 19.79], [-6.17, 0.45, 20.47], [-6.16, 8.07, 21.98], [-6.14, 5.77, 22.66], [-8.24, 2.82, 22.78], [-8.22, 8.94, 22.77], [-8.2, 6.69, 23.45], [-6.12, 5.28, 24.96], [-6.27, 3.04, 25.7], [-8.24, 0.25, 25.79], [-8.14, 6.27, 25.8], [-8.29, 4.04, 26.34], [-2.06, 4.05, 7.12], [-2.06, 1.77, 7.79], [-2.06, 7.93, 7.78], [-4.12, 4.91, 7.82], [-4.11, 2.67, 8.53], [-2.06, 1.33, 10.05], [-4.12, 8.0, 10.65], [-2.06, 5.1, 10.73], [-4.11, 2.17, 10.88], [-2.06, 8.9, 11.51], [-4.11, 7.51, 12.99], [-4.11, 5.23, 13.66], [-2.06, 2.31, 13.74], [-2.06, 8.38, 13.81], [-2.06, 6.09, 14.48], [-4.11, 4.68, 15.98], [-4.11, 2.4, 16.65], [-4.11, 8.47, 16.73], [-2.06, 5.55, 16.8], [-2.06, 3.27, 17.48], [-4.11, 1.86, 18.97], [-2.06, 8.57, 19.65], [-4.11, 5.65, 19.72], [-2.06, 2.73, 19.79], [-2.06, 0.45, 20.47], [-2.06, 8.05, 21.96], [-2.07, 5.75, 22.66], [-4.13, 2.84, 22.69], [-4.1, 8.93, 22.78], [-4.11, 6.68, 23.48], [-2.08, 5.17, 24.92], [-2.1, 2.86, 25.64], [-4.13, 0.04, 25.56], [-4.01, 6.1, 25.85], [-4.12, 3.64, 26.28], [-10.28, 4.05, 7.12], [-10.29, 1.77, 7.79], [-10.29, 7.93, 7.78], [-0.01, 4.91, 7.82], [-0.0, 2.67, 8.53], [-10.28, 1.33, 10.05], [-0.0, 8.0, 10.65], [-10.28, 5.1, 10.73], [-0.0, 2.17, 10.88], [-10.28, 8.9, 11.51], [0.0, 7.51, 12.99], [0.0, 5.23, 13.66], [-10.28, 2.31, 13.74], [-10.28, 8.38, 13.81], [-10.28, 6.09, 14.48], [0.0, 4.68, 15.98], [0.0, 2.4, 16.65], [0.0, 8.47, 16.73], [-10.28, 5.55, 16.8], [-10.28, 3.27, 17.48], [0.0, 1.86, 18.97], [-10.28, 8.57, 19.65], [0.0, 5.65, 19.72], [-10.28, 2.73, 19.79], [-10.28, 0.45, 20.47], [-10.27, 8.05, 21.98], [-10.27, 5.76, 22.66], [-0.01, 2.78, 22.78], [-0.01, 8.9, 22.76], [-0.01, 6.64, 23.42], [-10.29, 5.28, 24.92], [-10.33, 3.04, 25.7], [-10.26, 8.94, 25.81], [0.01, 6.15, 25.78], [-0.06, 3.83, 26.27], [-4.73, 2.81, 38.98], [-3.09, 4.61, 37.84], [-5.35, 5.51, 36.33], [-3.09, 4.61, 34.96], [-4.74, 2.81, 33.61], [-3.08, 4.6, 32.24], [-4.73, 2.81, 30.83], [-3.06, 4.68, 29.46], [-4.65, 2.92, 28.21], [-0.82, 3.71, 38.98], [0.82, 5.51, 37.84], [-1.45, 6.41, 36.33], [0.82, 5.51, 34.96], [-0.83, 3.71, 33.61], [0.84, 5.51, 32.21], [-0.81, 3.73, 30.83], [0.88, 5.54, 29.36], [-0.77, 3.75, 28.22], [-9.25, 4.61, 38.98], [-7.61, 6.41, 37.84], [-9.88, 7.31, 36.33], [-7.62, 6.41, 34.96], [-9.26, 4.61, 33.61], [-7.65, 6.41, 32.22], [-9.28, 4.6, 30.84], [-7.68, 6.4, 29.39], [-9.19, 4.48, 28.21], [-5.35, 5.51, 38.98], [-3.7, 7.31, 37.84], [-5.97, 8.21, 36.33], [-3.71, 7.31, 34.96], [-5.36, 5.51, 33.61], [-3.7, 7.33, 32.22], [-5.36, 5.51, 30.97], [-3.71, 7.32, 29.42], [-5.43, 5.5, 28.34], [-1.44, 6.41, 38.98], [0.2, 8.21, 37.84], [-4.12, 0.12, 36.33], [0.2, 8.21, 34.96], [-1.45, 6.41, 33.61], [0.21, 8.22, 32.22], [-1.42, 6.41, 30.93], [0.2, 8.23, 29.43], [-1.45, 6.46, 28.26], [-9.87, 7.31, 38.98], [-10.28, 0.12, 37.84], [-0.21, 1.02, 36.33], [-10.29, 0.12, 34.96], [-9.88, 7.31, 33.61], [-10.29, 0.11, 32.22], [-9.88, 7.31, 30.82], [-10.31, 0.08, 29.43], [-9.93, 7.36, 28.07], [-5.96, 8.2, 38.98], [-6.38, 1.02, 37.84], [-8.64, 1.92, 36.33], [-6.38, 1.02, 34.96], [-5.97, 8.21, 33.61], [-6.38, 1.01, 32.2], [-5.97, 8.18, 30.82], [-6.33, 1.0, 29.36], [-5.96, 8.12, 28.12], [-4.11, 0.12, 38.98], [-2.47, 1.91, 37.84], [-4.74, 2.81, 36.33], [-2.48, 1.92, 34.96], [-4.12, 0.12, 33.61], [-2.48, 1.91, 32.21], [-4.11, 0.12, 30.81], [-2.45, 1.95, 29.42], [-4.07, 0.15, 28.13], [-0.2, 1.01, 38.98], [-10.9, 2.81, 37.84], [-0.83, 3.71, 36.33], [-10.91, 2.81, 34.96], [-0.21, 1.02, 33.61], [-10.91, 2.81, 32.22], [-0.22, 1.03, 30.84], [-10.87, 2.77, 29.43], [-0.23, 1.07, 28.16], [-8.64, 1.91, 38.98], [-6.99, 3.71, 37.84], [-9.26, 4.61, 36.33], [-7.0, 3.71, 34.96], [-8.65, 1.92, 33.61], [-7.02, 3.69, 32.23], [-8.63, 1.89, 30.84], [-6.99, 3.64, 29.45], [-8.64, 1.75, 28.14]], "largest_force_eV_per_A": 0.075}, "run_times": ["structure search with the learned potential PET-MAD and D3 (195 atoms): 304 s on 16 vCPUs (AMD EPYC).", "r²SCAN+rVV10 potentials and edges of a bulk crystal in our DFT code (5 atoms): 6 s on 16 vCPUs (AMD EPYC).", "HSE06 band edges of a bulk crystal in our DFT code (5 atoms): 17 s on 16 vCPUs (Intel Xeon).", "r²SCAN+rVV10 relaxation of a slab in our DFT code, 3 runs (90 to 195 atoms): 66 to 1,240 s each on 16 vCPUs (AMD EPYC).", "r²SCAN+rVV10 single point of a slab in our DFT code (195 atoms): 1,184 s on 60 vCPUs (Intel Xeon).", "r²SCAN+rVV10 single point of a slab in our DFT code, 2 runs (90 to 105 atoms): 135 to 225 s each on 16 vCPUs (AMD EPYC)."]}